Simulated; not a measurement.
{"reaction": "HfI4 + Si(OCH3)(OSiH3)3 → Hf(OSi(OSiH3)3)I3 + CH3I", "site": "Si(OCH3)(OSiH3)3 stands for a methoxy group. The surface is silica.", "what": "Exchange. It breaks Hf–I and C–O, and makes Hf–O and C–I.", "about": "In area-selective deposition, unwanted growth often starts at a few sites or flaws of the surface that should stay bare. This is one first reaction at such a site, of a precursor, a fragment of one, an inhibitor, a co-reactant or a by-product. The second reactant is a small molecule that stands for one site of a surface, and its other groups only cap the bonds that would go on into the solid. It's free in the gas, so it lacks the solid's stiffness, crowding and neighbouring sites, and a cap that bends round and binds can set a value or a trend. Each molecule is taken as a monomer, though some dimerise, as many of Al's do. The entropies and rates are those of two free molecules, so they don't give a chance of sticking to a surface. The reaction was listed by rule, so the same pair may react faster in another way, and its molecules may never have been made. A complex may be held by a cap, and needn't be the lowest. Formulas show which atoms were joined at the start, and no multiple bonds.", "method": {"program": "PySCF 2.15.1, in Gaussian basis sets with density fitting. Elements beyond Kr have scalar-relativistic core potentials, and lighter ones no relativity.", "search": "The learned potential OrbMol-v2 searched each molecule's shapes, conformers and spins. It sought the path from random guesses with the bonds half made, and by drawing the free molecules together, and followed each saddle down on both sides. Isomers of one complex are taken to interconvert freely.", "structures": "The lowest few forms of each molecule and the lowest path's saddles were relaxed in ωB97X-D3(BJ), in def2-TZVP with def2-SVP on C and H. So were that path's intermediates, and the reactants' complex and the deepest one where the potential binds them by over 34 kJ/mol, in one whole spin. That functional also gave the harmonic vibrations (by finite differences), the dipoles, the Mayer bond orders and the Hirshfeld charges, whose free atoms are spherical, spin-restricted Hartree–Fock ones.", "energies": "Single points on those structures in def2-TZVPD, with no counterpoise correction. ωB97M-V is the main method, and each molecule has the spin that is lowest in it. Open shells are unrestricted, and so is a singlet saddle, pair's complex or molecule with a partly filled d shell, where ωB97X-D3(BJ) finds that lower. Those states were tested for stability only in that functional, from which the others start. The d⁰ molecules of Cr, Ru and Os were tested too, unless a doubt says otherwise, but are taken as open shells only where all four functionals prefer that by 8 kJ/mol or more, since exact exchange favours it. Other singlet molecules are restricted and untested. r²SCAN has no exact exchange, and usually puts barriers too low. Spin–orbit coupling is left out, but for the levels of free O, OH and halogen atoms, which are from separate first-order PBE0 runs in our DFT code.", "thermal_terms": "Ideal gases at 1 bar, of rigid rotors with unscaled harmonic vibrations, each in one conformer. The entropy of modes under about 100 cm⁻¹ is damped by Grimme's formula. All the methods share these terms.", "rates": "Transition-state theory from the free reactants over each saddle, with Eckart's tunnelling. That is in series with their meeting, as hard spheres 5 Å across, and with the products' parting, by detailed balance with such a meeting (or for a single product, with its falling apart at kT/h). They're forward rates, in the limit of high pressure, with any complex in a steady state. An error of 10 kJ/mol changes one eightfold at 300 °C. The shared entropies' error can be tenfold too, and isn't in the spread."}, "known_errors": ["Against measurements on small molecules, ωB97M-V missed three of our five marks. Its reaction enthalpies are off by 7 kJ/mol on average (8%) in 27 cases with no transition metal, which passed, and by 20 (24%) in 14 with one, which missed. Its 16 rates of abstraction are off threefold on average, which passed. Its 12 other rates are off twentyfold, and their changes between like cases by 106%, which missed. The worst are its only two of transition metals: Ti(NMe2)4 with NH3 is ten million times too slow, for no known reason, and Fe(CO)4 with H2, which changes spin, 20,000 times too fast. Its 20 activation energies are off by 7 kJ/mol (42%), which missed. In that order CCSD(T), which lacks that Ti case, is off by 6%, 16%, elevenfold, eightfold and 21%. Four more cases have no calculated rate. Nearly all the rates are of silanes and germanes, and none is of Mo, W, Ru, Rh or Ir, nor of an exchange between centres, a silylation, an addition to an oxo or a transfer of O.", "In 47 random cases with a rate, most of them small, a separate search from other random starts gave one over ten times higher in 1 (2%), by 300,000 times, and over ten times lower in 2.", "DFT refines only the potential's lowest saddle for a stage, unless that fails. ", "No site's model was checked against a measurement on a surface. So a small difference between two sites may be chance."], "molecules": {"HfI4": {"spin": "singlet", "reacting_bonds": ["Hf–I 2.64 Å, order 1.26"], "charges_e": ["Hf +0.39"], "dipole_D": 0.0, "symmetry_number": 12}, "Si(OCH3)(OSiH3)3": {"spin": "singlet", "reacting_bonds": ["C–O 1.42 Å, order 0.87"], "charges_e": ["C -0.02"], "dipole_D": 1.13, "symmetry_number": 1}, "Hf(OSi(OSiH3)3)I3": {"spin": "singlet", "reacting_bonds": ["Hf–O 1.90 Å, order 1.13"], "charges_e": ["Hf +0.54"], "dipole_D": 1.0, "symmetry_number": 1}, "CH3I": {"spin": "singlet", "reacting_bonds": ["C–I 2.12 Å, order 1.05"], "charges_e": ["C -0.12"], "dipole_D": 1.64, "symmetry_number": 3}}, "reaction_enthalpy_at_298_K_kJ_mol": {"ωB97M-V": -81.4, "PW6B95-D3(BJ)": -79.0, "PBE0-D3(BJ)": -72.0, "r²SCAN-D4": -71.5, "range": "9.9 kJ/mol, 13% of their mean size", "signs": "agree"}, "of_which_zero_point_kJ_mol": -3.8, "reaction_entropy_at_298_K_J_mol_K": -30.1, "ωB97M-V_reaction_free_energy_at_1_bar_kJ_mol": {"100 °C": -70.5, "200 °C": -68.2, "300 °C": -66.1, "400 °C": -64.1}, "paths": [{"whole_spin": "singlet", "tries": 248, "path": "The lowest found. A lower one may exist.", "stages": [{"imaginary_mode_cm-1": "588i", "enthalpy_over_the_free_reactants_at_298_K_kJ_mol": {"ωB97M-V": 108.9, "PW6B95-D3(BJ)": 90.9, "PBE0-D3(BJ)": 115.8, "r²SCAN-D4": 114.3, "range": "24.9 kJ/mol, 23% of their mean size", "signs": "agree"}, "of_which_zero_point_kJ_mol": -2.7, "entropy_at_298_K_J_mol_K": -230.0, "parting": ["Hf–I 2.87 Å, order 0.71", "C–O 2.20 Å, order 0.21"], "forming": ["Hf–O 2.09 Å, order 0.65", "C–I 2.92 Å, order 0.45"], "other_bonds_between_the_two": ["Hf–O 2.33 Å, order 0.30"], "charge_on_the_first_reactants_atoms_e": -0.16, "structure_Å": "Hf 0.00 0.00 0.00; I -1.61 -2.03 -0.71; I -1.78 0.84 2.09; I 1.75 -0.10 -2.07; I 1.67 -0.96 1.91; C -3.22 1.48 -0.35; H -3.32 2.49 0.06; H -3.71 0.66 0.17; H -3.07 1.37 -1.43; O -1.09 1.56 -0.87; Si -0.21 2.87 -0.51; O 0.47 3.59 -1.76; Si 0.87 3.41 -3.35; H 0.60 4.71 -4.01; H 0.03 2.36 -3.97; H 2.31 3.08 -3.47; O -1.02 3.97 0.35; Si -1.14 4.55 1.89; H -0.11 3.93 2.75; H -2.50 4.27 2.41; H -0.93 6.02 1.83; O 0.93 2.10 0.43; Si 2.36 2.56 1.18; H 2.23 2.33 2.63; H 2.48 4.02 0.90; H 3.48 1.81 0.58"}], "lowest_complexes_found": [{"what": "the products' complex", "enthalpy_over_the_free_reactants_at_298_K_kJ_mol": {"ωB97M-V": -119.0, "PW6B95-D3(BJ)": -125.8, "PBE0-D3(BJ)": -107.9, "r²SCAN-D4": -94.1, "range": "31.7 kJ/mol, 28% of their mean size", "signs": "agree"}, "entropy_at_298_K_J_mol_K": -217.6, "parting": ["Hf–I 3.00 Å, order 0.46", "C–O 3.25 Å, order 0.00"], "forming": ["Hf–O 2.00 Å, order 0.95", "C–I 2.11 Å, order 1.02"], "other_bonds_between_the_two": ["Hf–O 2.34 Å, order 0.29"], "charge_on_the_first_reactants_atoms_e": 0.17}, {"what": "the reactants' complex", "enthalpy_over_the_free_reactants_at_298_K_kJ_mol": {"ωB97M-V": -104.4, "PW6B95-D3(BJ)": -110.7, "PBE0-D3(BJ)": -91.4, "r²SCAN-D4": -71.1, "range": "39.6 kJ/mol, 42% of their mean size", "signs": "agree"}, "entropy_at_298_K_J_mol_K": -226.7, "parting": ["Hf–I 2.76 Å, order 1.07", "C–O 1.44 Å, order 0.81"], "forming": ["Hf–O 2.28 Å, order 0.33", "C–I 3.77 Å, order 0.00"], "other_bonds_between_the_two": ["Hf–O 2.33 Å, order 0.29"], "charge_on_the_first_reactants_atoms_e": -0.22}]}], "rates": {"°C": [100, 200, 300, 400], "log10_rate_constant_cm3_per_molecule_and_s": {"ωB97M-V": [-33.5, -30.0, -27.6, -25.9], "PW6B95-D3(BJ)": [-31.0, -28.0, -26.0, -24.5], "PBE0-D3(BJ)": [-34.4, -30.7, -28.3, -26.4], "r²SCAN-D4": [-34.2, -30.6, -28.1, -26.3], "range": [3.4, 2.7, 2.3, 1.9]}, "ωB97M-V_log10_chance_per_collision": [-23.7, -20.3, -18.0, -16.3], "ωB97M-V_limited_at_300_°C_by": "a saddle", "ωB97M-V_tunnelling_factor_at_the_highest_saddle": [1.3, 1.1, 1.1, 1.1]}, "doubts": ["Some of these results are doubtful; see the notes after them."], "notes_on_the_results": {"doubts": ["The highest saddle is also held by another of the model's groups (Hf–O 2.33 Å, order 0.30). Unless that is a neighbouring group of the site itself, a surface may not offer it, so the saddle may lie too low."]}, "run_times": ["search over shapes, conformers and spins, with the learned potential OrbMol-v2, 4 runs (5 to 21 atoms): 12 to 106 s each on 4 vCPUs (AMD EPYC).", "ωB97X-D3(BJ) relaxations and vibrations, and single points in four functionals, in PySCF (5 atoms): 308 s on 8 vCPUs (AMD EPYC).", "ωB97X-D3(BJ) relaxations and vibrations, and single points in four functionals, in PySCF (21 atoms): 1,387 s on 16 vCPUs (AMD EPYC).", "ωB97X-D3(BJ) relaxations and vibrations, and single points in four functionals, in PySCF (21 atoms): 6,589 s on 32 vCPUs (AMD EPYC).", "ωB97X-D3(BJ) relaxations and vibrations, and single points in four functionals, in PySCF (5 atoms): 64 s on 4 vCPUs (AMD EPYC).", "search for a reaction's path, with the learned potential OrbMol-v2, 2 runs (26 atoms): 1,390 to 2,718 s each on 16 vCPUs (AMD EPYC).", "ωB97X-D3(BJ) saddle search and vibrations, and single points in four functionals, in PySCF (26 atoms): 6,353 s on 32 vCPUs (Intel Xeon).", "ωB97X-D3(BJ) relaxation of a complex, its vibrations, and single points in four functionals, in PySCF, 2 runs (26 atoms): 8,526 to 16,229 s each on 32 vCPUs (AMD EPYC, Intel Xeon)."]}